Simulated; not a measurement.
{"subject": "a clean grain boundary", "material": "RuAl (CsCl type)", "boundary": "Σ9 (552)/(-1-12)[1-10] asymmetric tilt boundary", "method": "Plane-wave PAW DFT in our DFT code, at 0 K, without vibrations or spin–orbit coupling. The cell is a periodic bicrystal of 128 atoms, with two equivalent boundaries about 13 Å apart. r²SCAN relaxed its atoms (to 0.01 eV/Å, from a shaken start in place of the program's test for saddles) and its third vector, with the other two held at r²SCAN's bulk lattice. The boundary's energy is the bicrystal's excess over the perfect crystal, on the same k-points in the plane. The work of separation is the energy to part one boundary into two faces in the same repeat, so it has no plastic work and no larger reconstruction. The faces are as the cut leaves them, and may keep part of the boundary. r²SCAN relaxed the faces on a coarser mesh, and their energy is on the bicrystal's. The values in PBEsol and RPBE are single points on r²SCAN's structures, scaled evenly to each method's own bulk volume. The bicrystal's mesh has 56 k-points, a Gaussian smearing of 0.15 eV is extrapolated to none, and the smooth cutoff's middle is 450 eV in r²SCAN, 450 eV in PBEsol and 450 eV in RPBE. The search for lower electronic states was on for these energies.", "search": "Potentials only proposed the structures. 2,215 trials, many with annealing, varied the grains' slide and the boundary's number of atoms, in repeats of up to 2 coincidence cells, at the crystal's own composition. Most ran on the learned potential NEP89, and the learned potential PET-MAD ranked the best. The first two searches, which were independent, ended on the same energy. r²SCAN relaxed 4 candidates, and this is the lowest that ended soundly, or the simplest within 0.003 J/m² plus 0.7% of it. The cut is the weakest that the potential found among 100 flat and wavy ones, with the two weakest compared in r²SCAN.", "lab_check": "Our energies of conducting compounds' boundaries have no lab check, as we found no usable measurement.", "our_tests": "These are of samples from all our crystals. Of 62 boundaries searched again, about three times as long and from other seeds, 4 fell by 3 to 5% in energy and no other by over 1%. In 30, grains 1.7 times as thick changed the energy by 1.3% on average (at most 6.5%), and the excess volume by 0.03 Å (10% of its mean). Relaxing 13 again, with no symmetry and the program's own tolerances and test for saddles, left 12 within 0.5%, while one grain of the other transformed. On six, VASP's r²SCAN was within 3% of our DFT code's in the work of separation, and in the energy within 4%, or 0.003 J/m² for a twin of 0.02.", "doubts": ["Its work of separation is an upper bound, as a larger repeat or a further search may find a weaker cut."], "geometry": {"disorientation_deg": 38.9, "lower_grain's_directions": {"x": "[1-10]", "y": "[11-5]"}, "r²SCAN_lattice_constants_A": [2.983, 2.983, 2.983], "in_series": ["the misorientation of the (114) twin, on other planes through [1-10], at 54.7° (the plane's inclination to (114))"]}, "boundary_energy_J_m2": {"r²SCAN": 1.738, "PBEsol": 1.758, "RPBE": 1.567}, "work_of_separation_J_m2": {"r²SCAN": 3.8, "PBEsol": 4.05, "RPBE": 3.22}, "agreement": "The methods agree on the sign of the boundary's energy, and span 11% of r²SCAN's value. The methods agree on the sign of the work of separation, and span 22% of r²SCAN's value.", "r²SCAN_form": {"about": "A bond joins unlike atoms within 3.23 Å, so any between like atoms go uncounted. An atom is disturbed if its nearest shells, of twelve or more atoms, lie, as a root mean square, over a tenth of the shortest bond from their places in either grain. A hole's radius is the distance from its middle to the nearest nucleus. Counts are for one boundary.", "excess_volume_A3_per_A2": 0.34, "repeat_in_coincidence_cells": 1, "repeat's_area_A2": 65.4, "the_boundary's_plane_is": "no mirror or glide plane", "disturbed_atoms_per_nm2": 36.7, "net_bonds_missing_per_nm2": 18.4, "bonds_cut_in_separation_per_nm2": 29.1, "shortest_distances_A": {"bicrystal": {"Al–Al": 2.49, "Al–Ru": 2.31, "Ru–Ru": 2.48}, "bulk": {"Al–Al": 2.98, "Al–Ru": 2.58, "Ru–Ru": 2.98}}, "roomiest_hole's_radius_A": {"bicrystal": 2.15, "bulk": 1.67}}, "r²SCAN_sites": {"about": "The 12 most disturbed of the boundary's unlike sites, and then the bulk's.", "columns": ["element", "height_over_the_boundary_A", "in_each_repeat", "bonds", "shortest_bond_A", "mean_bond_A", "voronoi_volume_A3", "bader_charge_e", "moment_muB"], "rows": [["Ru", -0.34, 1, 5, 2.42, 2.74, 13.6, -0.84, 0.23], ["Al", -0.13, 1, 5, 2.32, 2.55, 12.9, 1.72, 0.0], ["Al", 0.92, 1, 5, 2.45, 2.5, 13.5, 1.96, 0.0], ["Ru", 0.71, 1, 5, 2.62, 2.66, 14.7, -1.19, 0.1], ["Ru", 0.26, 1, 11, 2.63, 2.84, 15.8, -1.91, 0.0], ["Al", -1.4, 1, 7, 2.31, 2.52, 13.1, 2.02, 0.0], ["Ru", -0.55, 1, 7, 2.59, 2.67, 14.9, -1.4, 0.05], ["Al", 1.03, 1, 6, 2.32, 2.51, 14.3, 1.95, 0.0], ["Ru", -1.2, 1, 7, 2.49, 2.67, 15.7, -1.6, 0.0], ["Ru", -1.29, 1, 7, 2.32, 2.53, 13.5, -2.42, 0.08], ["Al", 0.63, 1, 9, 2.58, 2.68, 14.8, 2.0, 0.0], ["Ru", 0.89, 1, 6, 2.31, 2.49, 13.8, -2.06, 0.0], ["Ru", "bulk", null, 8, 2.58, 2.58, 13.3, -2.12, 0.0], ["Al", "bulk", null, 8, 2.58, 2.58, 13.3, 2.12, 0.0]]}, "r²SCAN_other_forms": [{"repeat_in_coincidence_cells": 1, "boundary_energy_J_m2": 1.785, "excess_volume_A3_per_A2": 0.35}, {"repeat_in_coincidence_cells": 1, "boundary_energy_J_m2": 1.79, "excess_volume_A3_per_A2": 0.37}], "r²SCAN_structure": {"about": "The relaxed bicrystal, in Cartesian Å. One boundary lies at z = 13.33, and the other at about -1.", "cell": [[4.219, 0.0, 0.0], [0.0, 15.5, 0.0], [0.0, 2.465, 26.668]], "atoms": ["Ru 1.05 7.88 0.44", "Ru 3.16 1.37 0.52", "Al 3.16 9.37 0.63", "Al 1.05 15.53 0.90", "Ru 3.16 14.04 1.13", "Al 3.16 6.34 1.17", "Ru 1.05 4.85 1.54", "Al 1.05 12.58 1.87", "Al 3.16 3.46 1.95", "Ru 3.16 11.28 2.06", "Ru 1.05 2.03 2.40", "Al 1.05 9.79 2.40", "Ru 3.16 8.31 2.79", "Al 3.16 0.52 2.90", "Al 1.05 6.91 3.13", "Ru 1.05 14.63 3.30", "Ru 3.16 5.46 3.56", "Al 3.16 13.22 3.71", "Al 1.05 4.04 4.02", "Ru 1.05 11.73 4.15", "Ru 3.16 2.59 4.42", "Al 3.16 10.30 4.46", "Ru 1.05 8.88 4.84", "Al 1.05 1.17 4.84", "Al 3.16 7.46 5.25", "Ru 3.16 15.21 5.30", "Ru 1.05 6.05 5.64", "Al 1.05 13.76 5.72", "Al 3.16 4.64 6.01", "Ru 3.16 12.31 6.12", "Ru 1.05 3.19 6.44", "Al 1.05 10.86 6.56", "Al 3.16 1.74 6.85", "Ru 3.16 9.45 6.93", "Ru 1.05 15.80 7.26", "Al 1.05 8.04 7.31", "Al 3.16 14.33 7.72", "Ru 3.16 6.62 7.72", "Al 1.05 5.20 8.10", "Ru 1.05 12.91 8.15", "Ru 3.16 3.77 8.41", "Al 3.16 11.46 8.55", "Al 1.05 2.28 8.85", "Ru 1.05 10.04 9.00", "Ru 3.16 0.87 9.27", "Al 3.16 8.59 9.44", "Al 1.05 14.98 9.67", "Ru 1.05 7.19 9.78", "Al 3.16 5.71 10.16", "Ru 3.16 13.47 10.16", "Ru 1.05 4.22 10.51", "Al 1.05 12.04 10.61", "Al 3.16 2.92 10.70", "Ru 3.16 10.65 11.03", "Al 1.05 9.16 11.40", "Ru 1.05 1.46 11.44", "Al 3.16 15.47 11.67", "Al 1.05 6.13 11.94", "Ru 1.05 14.13 12.04", "Ru 3.16 7.62 12.13", "Al 3.16 12.69 12.65", "Ru 3.16 4.74 12.78", "Ru 3.16 2.16 12.99", "Al 3.16 9.86 13.21", "Ru 1.05 11.39 13.59", "Al 1.05 3.83 13.97", "Ru 1.05 16.71 14.04", "Ru 1.05 6.39 14.23", "Al 1.05 8.85 14.25", "Al 1.05 14.05 14.36", "Ru 3.16 8.09 15.24", "Ru 3.16 13.16 15.25", "Al 3.16 5.51 15.33", "Ru 3.16 2.93 15.35", "Al 3.16 15.82 15.38", "Al 3.16 10.71 15.55", "Ru 1.05 4.62 16.51", "Ru 1.05 9.85 16.56", "Ru 1.05 15.00 16.56", "Al 1.05 12.39 16.58", "Al 1.05 2.07 16.58", "Al 1.05 7.26 16.61", "Ru 3.16 6.41 17.76", "Al 3.16 8.98 17.78", "Al 3.16 14.15 17.78", "Ru 3.16 16.74 17.78", "Al 3.16 3.84 17.82", "Ru 3.16 11.59 17.85", "Al 1.05 5.52 18.96", "Al 1.05 15.87 19.01", "Ru 1.05 13.28 19.01", "Ru 1.05 8.13 19.01", "Ru 1.05 2.95 19.01", "Al 1.05 10.70 19.03", "Al 3.16 7.27 20.21", "Ru 3.16 9.84 20.22", "Ru 3.16 15.02 20.22", "Al 3.16 2.10 20.23", "Ru 3.16 4.68 20.23", "Al 3.16 12.44 20.28", "Ru 1.05 6.38 21.39", "Al 1.05 14.13 21.41", "Ru 1.05 16.73 21.45", "Al 1.05 3.82 21.46", "Al 1.05 8.99 21.46", "Ru 1.05 11.56 21.47", "Al 3.16 10.71 22.62", "Al 3.16 15.89 22.65", "Al 3.16 5.57 22.66", "Ru 3.16 2.97 22.67", "Ru 3.16 8.12 22.67", "Ru 3.16 13.34 22.72", "Al 1.05 7.25 23.68", "Al 1.05 17.64 23.86", "Ru 1.05 15.04 23.88", "Al 1.05 12.46 23.91", "Ru 1.05 4.81 23.98", "Ru 1.05 9.87 23.99", "Al 3.16 3.91 24.87", "Al 3.16 9.12 24.98", "Ru 3.16 11.57 25.01", "Ru 3.16 16.76 25.19", "Al 3.16 14.14 25.27", "Ru 3.16 6.57 25.64", "Al 1.05 8.10 26.03", "Ru 1.05 15.81 26.24", "Ru 1.05 13.23 26.45", "Al 1.05 5.27 26.58"]}, "notes_on_the_results": {"doubts": ["In r²SCAN the bicrystal is spin-polarised.", "In r²SCAN, PBEsol and RPBE the cleaved cell is spin-polarised."]}, "run_times": ["search for the boundary's low forms, on the learned potential NEP89 (in LAMMPS) and the learned potential PET-MAD, 4 runs: 1,416 to 1,820 s each on 16 vCPUs (AMD EPYC).", "r²SCAN relaxation of the bulk, in our DFT code (2 atoms): 21 s on 16 vCPUs (AMD EPYC).", "r²SCAN relaxation of one form of the boundary, with single points of it and of the perfect crystal, in our DFT code (128 atoms): 584 s on 16 vCPUs (Intel Xeon).", "r²SCAN relaxation of one form of the boundary, with single points of it and of the perfect crystal, in our DFT code, 3 runs (130 to 268 atoms): 282 to 361 s each on 32 vCPUs (AMD EPYC, Intel Xeon).", "r²SCAN single points of the bicrystal and the perfect crystal, in our DFT code, 3 runs (128 to 132 atoms): 879 to 3,682 s each on 32 vCPUs (AMD EPYC, Intel Xeon).", "search for the weakest cut, on the learned potential PET-MAD (128 atoms): 113 s on 16 vCPUs (AMD EPYC).", "r²SCAN relaxation and single point of the cleaved cell, in our DFT code, 2 runs (128 atoms): 2,937 to 2,954 s each on 32 vCPUs (Intel Xeon).", "PBEsol relaxation of the bulk, in our DFT code (2 atoms): 11 s on 16 vCPUs (AMD EPYC).", "PBEsol single points of the bicrystal and the perfect crystal, in our DFT code (66 atoms): 652 s on 16 vCPUs (AMD EPYC).", "PBEsol single point of the cleaved cell, in our DFT code (128 atoms): 567 s on 32 vCPUs (Intel Xeon).", "RPBE relaxation of the bulk, in our DFT code (2 atoms): 16 s on 16 vCPUs (AMD EPYC).", "RPBE single points of the bicrystal and the perfect crystal, in our DFT code (128 atoms): 599 s on 16 vCPUs (AMD EPYC).", "RPBE single point of the cleaved cell, in our DFT code (128 atoms): 399 s on 32 vCPUs (AMD EPYC)."]}